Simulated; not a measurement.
{"material": "epitaxial SrHfO₃ on Ge(001), with 6 added O atoms", "what": "A dielectric film's permittivity, and the inverse capacitance of its ideal interface, calculated in r²SCAN+rVV10", "check_against_measurements": "Neither the interface capacitance nor the permittivity was checked against measurements on such a channel. On six capacitors the same method's interface capacitance failed its check, doing worse than guessing. So it is only this model interface's, and shouldn't be taken for a real device's.", "starting_cell": "A slab has 20 Å of the channel, at r²SCAN's lattice from VASP, under 16 Å of the insulator, in a cell of 65 Å² with vacuum on both sides. Hydrogen closes the channel's back, and one of its deep planes is held. The film's crystal is of the Pnma type, strained in the plane by -1.4%. The channel's top atoms form rows of dimers, with half a layer of Sr in their troughs, and the film begins and ends with a plane of its alkaline-earth oxide. The interface has no added oxygen, or one O on each atom of a dimer (four a cell), or one within each dimer too (six). Each was started at three shifts. r²SCAN in our DFT code (PAW, 500 eV) relaxed 9 slabs, to 0.04 eV/Å. The lowest sound one with each amount of oxygen is kept. The runs that made it aren't among those below.", "relaxation": "r²SCAN+rVV10 in our DFT code relaxed that cell again, to 0.01 eV/Å, on r²SCAN's lattice, at which it leaves the channel in slight tension (about 0.6% in Ge), with no spin and with only its lowest 3 Å held. No atom moved more than 0.37 Å. It wasn't searched for unstable modes.", "warnings": ["The channel is only about 2 to 3 nm thick, so it is a quantum well and not a wafer's inversion layer. The inverse capacitance includes the carriers' depth in it, and so depends on its thickness, on their sign and density, and on whether the interface holds them. In many such cells they spread through the whole well.", "The k-mesh is too coarse to resolve the subbands away from Γ, or any other valleys, and there is no spin–orbit coupling. Neither effect was tested."], "definitions": "The permittivity is along the film's normal. For a film of thickness t, 1/C per area is t/(ε ε₀) plus this one interface's inverse capacitance, and a capacitor's other interface adds its own. t counts from an arbitrary plane between the two sides, at the height 27.43 Å in the structure below, and each Å by which that plane is moved into the film adds 11.29/ε m²/F. A negative value only means that the film acts thinner than t. The added oxide thickness is the same quantity in Å of SiO₂. The channel's quantum capacitance is left out, and is a further term in series, which can be far larger.", "with_relaxed_ions": {"method": "r²SCAN+rVV10, on 3×3 k-points with 0.026 eV of Fermi–Dirac smearing. A charged sheet over the film draws in 3×10¹² holes per cm², and the values come from a straight line through the potential's change in the film. The ions relax in its field, at 0 K, with the film free along its normal and in shear but clamped in its plane. Constant forces cancel those that the first relaxation left.", "program": "Our DFT code (PAW, 500 eV)", "known_error": "The inverse capacitance depends on the model by several m²/F. Two of CaF₂ on Si(111), with 20 and 30 Å of Si, differ by 3.2. Four of SiO₂ on Si(001), with different bonding, were nearly 5 apart in a trial, which missed our bar of 2.9. The permittivity's error is unknown here. In thicker, unstrained crystalline films on metals it was a median of 4% from measurements, but four of five above 30 were 18 to 110% too high.", "warnings": ["Some of these results are doubtful; see the notes after them."], "why_null": "The film is too thin or uneven for one permittivity, which varies by 8% in its middle.", "errors_from_the_lines_bend_and_any_leak_alone": {"permittivity": 2.0, "inverse_capacitance_m2_per_F": 0.3}, "static_permittivity": null, "inverse_interface_capacitance_m2_per_F": 5.7, "added_oxide_thickness_A": 2.0, "notes_on_the_results": {"warnings": ["The gate stack's results may be inaccurate because the permittivity varies by 7.6% near the middle of the film. Use a thicker film of one material."]}}, "with_frozen_ions": {"method": "r²SCAN+rVV10, on 3×3 k-points with 0.026 eV of Fermi–Dirac smearing. A charged sheet over the film draws in 3×10¹² holes per cm², and the values come from a straight line through the potential's change in the film. The ions are frozen.", "program": "Our DFT code (PAW, 500 eV)", "known_error": "The inverse capacitance depends on the model by several m²/F. Two of CaF₂ on Si(111), with 20 and 30 Å of Si, differ by 3.2. Four of SiO₂ on Si(001), with different bonding, were nearly 5 apart in a trial, which missed our bar of 2.9. The permittivity's error is unknown here. In thicker, unstrained crystalline films on metals it was 5% too high on average.", "warnings": ["Some of these results are doubtful; see the notes after them."], "errors_from_the_lines_bend_and_any_leak_alone": {"permittivity": 0.05, "inverse_capacitance_m2_per_F": 0.2}, "electronic_permittivity": 4.23, "inverse_interface_capacitance_m2_per_F": 5.2, "added_oxide_thickness_A": 1.8, "notes_on_the_results": {"warnings": ["The gate stack's results may be inaccurate because the permittivity varies by 1.1% near the middle of the film. Use a thicker film of one material."]}}, "structure": {"about": "As relaxed above.", "cell_in_the_plane_A": [[8.033, 0.0], [0.0, 8.033]], "symbols": "Ge Ge Ge Ge Ge Ge Ge Ge Ge Ge Ge Ge Ge Ge Ge Ge Ge Ge Ge Ge Ge Ge Ge Ge Ge Ge Ge Ge Ge Ge Ge Ge Ge Ge Ge Ge Ge Ge Ge Ge Ge Ge Ge Ge Ge Ge Ge Ge Ge Ge Ge Ge Ge Ge Ge Ge Ge Ge Ge Ge H H H H H H H H O O O O O O Sr Sr Sr Sr O O O O Sr Sr O O O O Hf Hf Hf Hf O O O O Sr Sr O O O O Sr Sr O O O O Hf Hf Hf Hf O O O O Sr Sr O O O O Sr Sr O O O O Hf Hf Hf Hf O O O O Sr Sr O O O O Sr Sr", "positions_A": "0.36 4.03 27.12; 0.36 -0.01 27.10; 3.65 0.01 27.10; 3.66 4.00 27.11; 0.05 6.02 25.72; 0.04 2.01 25.74; 3.97 6.02 25.73; 3.96 2.01 25.71; 2.01 6.02 24.26; 2.00 2.01 24.26; 6.02 6.02 24.37; 6.03 2.01 24.37; 2.01 4.02 22.86; 2.01 0.00 22.87; 6.03 0.00 22.95; 6.02 4.02 22.95; -0.02 4.02 21.50; -0.02 0.00 21.50; 4.04 0.00 21.51; 4.04 4.02 21.50; -0.02 6.03 20.09; -0.01 2.01 20.10; 4.03 6.03 20.10; 4.03 2.01 20.10; 2.01 6.03 18.70; 2.01 2.01 18.70; 6.02 6.03 18.68; 6.03 2.01 18.68; 2.01 4.02 17.29; 2.01 0.00 17.29; 6.02 0.00 17.27; 6.02 4.02 17.28; 0.00 4.02 15.88; 0.00 0.00 15.88; 4.01 0.00 15.88; 4.01 4.02 15.88; 0.00 6.03 14.47; 0.00 2.01 14.47; 4.01 6.03 14.47; 4.01 2.01 14.47; 2.01 6.03 13.06; 2.01 2.01 13.06; 6.02 6.03 13.07; 6.02 2.01 13.07; 2.01 4.02 11.66; 2.01 0.00 11.66; 6.02 0.00 11.66; 6.02 4.02 11.66; 0.00 4.02 10.26; 0.00 0.00 10.26; 4.02 0.00 10.26; 4.02 4.02 10.26; 0.00 6.03 8.85; 0.00 2.01 8.85; 4.02 6.03 8.85; 4.02 2.01 8.85; 2.01 6.02 7.47; 2.01 2.01 7.47; 6.02 6.02 7.47; 6.02 2.01 7.47; 2.01 4.83 6.50; 2.01 7.22 6.50; 2.01 3.21 6.50; 2.01 0.81 6.50; 6.02 4.83 6.50; 6.02 7.22 6.50; 6.02 0.81 6.50; 6.02 3.21 6.50; -0.55 4.05 28.59; -0.54 -0.03 28.58; 4.57 0.03 28.57; 4.58 3.99 28.58; 2.01 4.02 27.74; 2.01 0.00 27.74; 6.00 6.03 28.70; 6.06 2.00 28.69; 3.81 7.96 43.29; -0.07 7.83 43.30; 5.88 2.20 43.43; 6.22 5.91 43.43; 2.21 9.92 43.44; 1.87 6.23 43.44; 7.82 3.95 43.30; 3.94 3.81 43.30; 1.49 3.98 41.51; 7.98 9.53 41.51; 7.99 6.45 41.22; 5.50 8.00 41.48; 1.95 1.96 41.40; 5.97 1.96 41.40; 5.96 5.98 41.40; 1.95 5.97 41.40; 6.44 3.98 41.24; 3.97 2.43 41.22; 3.97 5.52 41.52; 2.42 8.00 41.23; -0.06 8.03 39.27; 3.99 7.98 39.27; 1.83 2.12 39.30; 2.12 5.87 39.30; 6.14 9.91 39.29; 5.83 6.12 39.29; 3.96 4.01 39.26; 8.01 3.96 39.28; 5.56 4.00 37.30; 3.99 9.59 37.35; 3.98 6.45 37.09; 1.54 8.02 37.35; 6.00 1.99 37.22; 5.99 6.01 37.22; 1.98 1.99 37.23; 1.98 6.01 37.23; 2.43 4.00 37.12; 8.01 2.43 37.09; 8.00 5.57 37.35; 6.44 8.01 37.11; 4.00 8.05 35.15; 0.00 8.01 35.16; 5.87 2.08 35.13; 6.13 5.91 35.13; 2.14 9.92 35.17; 1.81 6.13 35.17; 7.98 4.04 35.16; 4.02 3.98 35.16; 1.56 4.02 33.21; 8.03 9.59 33.19; 8.00 6.49 32.93; 5.54 8.02 33.13; 2.01 2.02 33.08; 6.03 2.01 33.03; 6.01 6.02 33.03; 1.99 6.04 33.08; 6.50 4.01 32.96; 4.02 2.47 32.94; 3.99 5.58 33.21; 2.43 8.04 33.02; 0.23 8.14 31.07; 3.99 8.02 31.11; 1.86 2.09 31.04; 2.06 5.93 31.04; 6.15 9.87 30.95; 5.75 6.04 30.96; 3.82 4.11 31.07; 8.21 4.03 31.09"}, "run_times": ["r²SCAN+rVV10 relaxation of the stack in our DFT code (144 atoms): 320 s on 32 vCPUs (AMD EPYC).", "r²SCAN+rVV10 gating of the stack with frozen ions in our DFT code (144 atoms): 465 s on 32 vCPUs (AMD EPYC).", "r²SCAN+rVV10 gating of the stack with relaxed ions in our DFT code (144 atoms): 3,162 s on 60 vCPUs (Intel Xeon)."]}